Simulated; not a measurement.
{"material": "P6₃/mmc SrCuAs(11-20) on P-3m1 GeSb₄Te₇(0001)", "family": "junctions of semiconductors and insulators", "design": {"substrate": "GeSb4Te7", "film": "SrCuAs", "fit": 1}, "method": "Our DFT code. r²SCAN+rVV10 with PAW at 480 eV and a dipole correction, on two stoichiometric slabs that meet at one interface, in vacuum. A metal's slab is about 12 Å thick, and another's about 18 to 22 Å, or less in the densest crystals. The learned potential PET-MAD, with D3, thins the strained film, relaxes each slab's far face, and searches the placings of a few stored endings. It moves a magnetic metal, and some other magnets, only as a whole, and those thin as a usual metal does. For up to three pairs of endings, DFT then relaxes up to 6 Å on each side of the interface, with the rest of the film rigid, and the same atoms of each slab alone. The values are those of the pair with the highest work of separation less the cost of its two cuts, which is the potential's less what the bare slabs gain in DFT. Band edges are the unstrained bulk crystals' in HSE06, plus spin–orbit shifts from r²SCAN in VASP where an element is as heavy as Cu (in a magnet, only with Se, Br, Te or I). They are lined up by the atoms' potentials in each slab's middle, and followed to the interface along any field there. Where a metal's carriers enter r²SCAN's own bands, they are read just behind the relaxed atoms. The crystals were relaxed once beforehand in VASP's r²SCAN+rVV10, and PET-MAD ranked their faces.", "check_against_measurements": {"summary": "The valence offsets were compared with published measurements on 103 pairs, whatever face was measured, and the conduction offsets on 40, many of them derived from measured gaps. They were 0.91 and 0.93 eV off (root mean square). Half of the valence offsets were within 0.38 eV, but 19 missed by over 1 eV, and the worst by 3.9 eV. Sorted afterwards, those with a face that is said to be made neutral by a partly filled plane, or with a warning of a field, did no better than predicting no change, and those with a gap of over 6 eV were about 1.2 eV off. The work and the dipole are unchecked. About a fifth of the library was added after this comparison: most of its magnets, ordered alloys and semimetals, every crystal of over 24 atoms, and those with Pr, Nd or a noble gas.", "properties": {"valence offset": {"bar": "missed, with a mean error in a change of 0.92 eV, against a bar of 0.35 and 1.76 for predicting no change", "least_change_taken_as_resolved": "0.95 eV"}, "conduction offset": {"bar": "missed, with a mean error in a change of 0.70 eV, against a bar of 0.35 and 1.42 for predicting no change", "least_change_taken_as_resolved": "0.95 eV"}}}, "no_result": "The band edges of bulk GeSb₄Te₇ couldn't be calculated, so no DFT was run on the interface. The electrons did not reach self-consistency.", "run_times": ["structure search with the learned potential PET-MAD and D3 (114 atoms): 122 s on 16 vCPUs (AMD EPYC).", "r²SCAN+rVV10 potentials and edges of a bulk crystal in our DFT code, 2 runs (6 to 12 atoms): 8 to 17 s each on 16 vCPUs (AMD EPYC).", "HSE06 band edges of a bulk crystal in our DFT code, 2 runs (6 to 12 atoms): 10 to 36 s each on 16 vCPUs (AMD EPYC)."]}